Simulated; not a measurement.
{"formula": "Bi3CuS5", "space_group": "C2/m", "property": "band gap", "method": {"name": "HSE06, without phonons or spin–orbit coupling, but for the values that name the coupling", "program": "dft", "known_error": "In our tests on 56 compounds of Tl, Pb or Bi, HSE06 without spin–orbit coupling missed the measured gap by 0.5 eV on average, and was usually too wide."}, "notes": ["HSE06's band edges were sought on its k-mesh, at points where the ground state's bands lie at or near their edges, and where its own levels pointed to a narrower gap. So a place that symmetry doesn't fix is usually taken from those bands, and is only rough.", "The change that spin–orbit coupling makes to the gap is from HSE06 made self-consistent with it.", "The gap with the coupling is the one to compare with measurement.", "In our tests on 16 gaps under 4 eV, HSE06 with the coupling was 0.2 eV narrower than measured on average, and it can be 1 eV narrower in an ionic crystal.", "Coordinates of k are in the reciprocal axes of the conventional cell.", "The remaining notes are on the crystal's structure and ground state.", "The ground state's two gaps alone don't show whether spin–orbit coupling has inverted the bands."], "caution": "Some of these results are doubtful; see the notes after them.", "values": {"band_gap_eV": 0.73, "gap_type": "indirect, but nearly direct", "valence_top_at": "zone-boundary point k = (1, 0, 0)", "conduction_bottom_at": "zone-boundary point k = (1, 0, −0.5)", "least_direct_gap_eV": 0.76, "least_direct_gap_at": "near k = (0.99, 0, −0.27)", "band_gap_with_spin_orbit_eV": 0.35, "least_direct_gap_with_spin_orbit_eV": 0.37}, "structure": {"cell": {"a": 13.255, "b": 4.031, "c": 16.4, "beta": 94.68}, "sites": [["Bi", "4i", 0.0362, 0, 0.2781], ["Bi", "4i", 0.2264, 0, 0.6051], ["Bi", "4i", 0.2857, 0, 0.1041], ["Cu", "2a", 0, 0, 0], ["Cu", "2d", 0, 0.5, 0.5], ["S", "4i", 0.0623, 0, 0.8754], ["S", "4i", 0.1475, 0, 0.4395], ["S", "4i", 0.3327, 0, 0.7567], ["S", "4i", 0.3505, 0, 0.9608], ["S", "4i", 0.4281, 0, 0.3719]], "relaxed_in": "r²SCAN", "starting_structure": "a guess, made by putting other elements into another crystal's structure, and relaxing or resizing it with learned potentials"}, "ground_state": {"method": "r²SCAN", "program": "dft", "energy_above_hull_meV_per_atom": 40, "band_gap_eV": 0.29, "band_gap_with_spin_orbit_eV": 0.09, "magnetic_order": "none"}, "notes_on_the_results": {"notes": ["At their nearest, the two edges' k-points lie 0.19 Å⁻¹ apart.", "In so narrow a gap the coupling may have inverted the bands, which this calculation doesn't check."]}, "run_times": {"this_property": ["HSE06 single point with band energies, 5 runs (18 atoms, 40 k-points): from 41 s to 55 s (both of those: bands at 5 k-points) on 32 vCPUs (AMD EPYC), summing to 3.9 min.", "HSE06 single point with band energies, 10 runs (18 atoms): from 37 s to 72 s (both of those: 15 k-points, bands at 11 k-points) on 16 vCPUs, summing to 8.1 min.", "HSE06 single point (18 atoms, 40 k-points): 2.5 min on 32 vCPUs (AMD EPYC).", "HSE06 single point, 2 runs (18 atoms): 54 s (15 k-points) and 1.9 min (24 k-points) on 16 vCPUs (AMD EPYC).", "HSE06+SOC single point with band energies, 3 runs (18 atoms, 24 k-points): from 5.8 min (bands at 3 k-points) to 11 min (bands at 11 k-points) on 16 vCPUs (AMD EPYC), summing to 26 min.", "Together these used 13 vCPU-hours."]}}